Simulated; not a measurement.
{"formula": "Sr5Si3", "space_group": "I4/mcm", "property": "orbital make-up of the electronic states", "method": {"name": "r²SCAN, with Löwdin's projections of the states", "program": "our DFT code", "known_error": "In our tests on 61 crystals, our DFT code and VASP agreed within 0.05 eV on a centre and 1 point on a share nine times in ten, but another choice of orbitals often changes a share by 10 to 60% of itself, and typically moves a centre by 0.1 eV, or by 0.3 for an early metal's d and 0.7 for a metal's p."}, "notes": ["Our DFT code projects the states on free atoms' orbitals, made orthogonal by Löwdin's method, and our own script averages over energy, so counts and shares are approximate.", "A shell's centre is the mean energy of the middle 80% of its filled states, over all its element's atoms, and its marks are the means around their 10% and 90% points. Its count includes its share of the bonds, so a formally empty shell has one too.", "Energies are from the Fermi level, and states are counted down to −17 eV. A shell may have gaps between its marks, so its centre is a mean and needn't be a level. Weight in a distant band can pull a mark far out, and the centre too.", "Densities of states are of both spins, and are converged to about 5%, except beside narrow peaks and in dips. Those at the Fermi level are averaged over about 0.1 eV, so beside a steep edge they take in its tail.", "The rest of the states lies in shells that aren't named, such as most elements' outer s, or in no orbital, as between the atoms. Most metals' empty p shells aren't projected on, so their neighbours' counts and shares take in part of that weight.", "The empty d shell of Sr is projected on for the shares, and not for the counts.", "The d shell of Sr is wide enough to take in part of the neighbours' states, so its weight at the Fermi level can be too high."], "caution": "The crystal's structure or ground state is in some doubt; see the notes after the results.", "values": {"filled_shells": {"Si 3p": {"electrons_per_atom": 4.1, "centre_eV": -1.29, "lower_mark_eV": -2.9, "upper_mark_eV": -0.3}}, "states_at_the_fermi_level_per_eV_per_atom": 0.3, "mean_states_per_eV_per_atom_in_ranges_from_the_fermi_level": {"−1.5 to 0 eV": 0.86, "−0.3 to 0 eV": 0.88, "0 to 0.3 eV": 0.2, "0 to 1.5 eV": 0.4}, "shares_at_the_fermi_level_percent": {"Si 3p": 48, "Sr 4d": 43, "the rest": 9}, "states_at_the_fermi_level_per_eV_per_atom_of_its_element": {"Sr 4d": 0.2, "Si 3p": 0.39}}, "structure": {"cell": {"a": 8.076, "c": 15.838}, "sites": [["Sr", "4c", 0, 0, 0], ["Sr", "16l", 0.1802, 0.6802, 0.1408], ["Si", "4a", 0, 0, 0.25], ["Si", "8h", 0.3928, 0.8928, 0]], "relaxed_in": "r²SCAN", "starting_structure": "a guess, made by putting other elements into another crystal's structure, and relaxing or resizing it with learned potentials"}, "ground_state": {"method": "r²SCAN", "program": "our DFT code", "energy_above_hull_meV_per_atom": 1, "magnetic_order": "ferromagnetic", "kind_of_order_is_decided_in_this_method": false}, "notes_on_the_results": {"notes": ["Within 1.5 eV of the Fermi level the density of states, per eV and atom and averaged over about 0.1 eV, is highest (1.29) at −0.25 eV. It stays above half of that from −0.47 to −0.12 eV. Within 1.5 eV of the Fermi level it is lowest (0.17) at +0.20 eV.", "The remaining notes are on the crystal's structure and ground state.", "The crystal's relaxation began in space group P4/ncc with 32 atoms in the primitive cell, and ended within 0.03 Å of the higher symmetry of space group I4/mcm.", "The magnetic order is undecided, since a rougher run with opposed spins, which are slight within the atomic spheres, ended near or below parallel spins and wasn't followed up. DFT often gives a metal weak moments that the real one lacks, so this one's may not be real."]}, "run_times": {"this_property": ["Our DFT code, r²SCAN single point with density of states, 4 runs (32 atoms, 75 k-points, 320-point k-mesh for the density of states, spin-polarised): 4.4 to 6.5 min each on 16 vCPUs (Intel Xeon), summing to 21 min.", "Of these, the runs added for the analysis of the shells (methods run: r²SCAN) used 3.0 vCPU-hours.", "Of these, the runs added for the analysis of the Fermi level (methods run: r²SCAN) used 2.7 vCPU-hours.", "A calculation may also rest on runs that weren't added for it."]}}